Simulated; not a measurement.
{"formula": "CsBe2Cl5", "space_group": "C2", "property": "Bader charges", "method": {"name": "r²SCAN+rVV10, with Bader's analysis of the density", "program": "our DFT code", "known_error": "In our tests on over 100 crystals, our DFT code's and VASP's mean charges of an element differed by 0.01 e in the median, and by about 0.3 e at most, in perchlorates, where our DFT code's match a calculation with all the electrons."}, "notes": ["A Bader charge is not an oxidation state: in a salt it's usually smaller, and in an alloy it also counts how the atoms share the space.", "Our own script averages the atoms' charges, and gives any maximum of the density on a bond between two like atoms of a non-metal or metalloid to those atoms.", "The remaining notes are on the crystal's structure and ground state.", "The gap of a halide in r²SCAN+rVV10 is typically 25 to 35% too narrow, by our tests."], "values": {"mean_charges_e": {"Cs": 0.89, "Be": 1.72, "Cl": -0.87}, "mean_basin_volumes_Å3": {"Cs": 36.4, "Be": 1.8, "Cl": 30.9}}, "structure": {"cell": {"a": 10.476, "b": 5.195, "c": 7.261, "beta": 100.38}, "sites": [["Cs", "2a", 0, 0, 0], ["Be", "4c", 0.1657, 0.6779, 0.5855], ["Cl", "2b", 0, 0.8965, 0.5], ["Cl", "4c", 0.165, 0.4981, 0.8208], ["Cl", "4c", 0.1839, 0.4433, 0.3655]], "relaxed_in": "r²SCAN+rVV10", "starting_structure": "a guess, made by putting other elements into another crystal's structure, and relaxing or resizing it with learned potentials"}, "ground_state": {"method": "r²SCAN+rVV10", "program": "our DFT code", "energy_above_hull_meV_per_atom": 0, "magnetic_order": "none"}, "run_times": {"this_property": ["Our DFT code, r²SCAN+rVV10 single point with Bader charges (8 atoms, 200 k-points): 40 s on 4 vCPUs (Intel Xeon)."]}}